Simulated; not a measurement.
{"formula": "FrBH4", "space_group": "F-43m", "property": "effective masses", "method": {"name": "r²SCAN without spin–orbit coupling or phonons, as the bare bands' conductivity masses, averaged over each edge's carriers at 300 K", "program": "The DFT code and BoltzTraP2 26.3.1", "known_error": "In our tests against HSE06 with spin–orbit coupling, r²SCAN's mean masses were 8% off for the electrons of 12 semiconductors and 13% off for the holes of nine, which were mostly too light."}, "notes": ["The distance to the next band is the least at one k-point, among the states within 0.1 eV of the edge.", "Spin–orbit coupling on its heavy atoms can change the masses markedly.", "The remaining notes are on the crystal's structure and ground state.", "Nearly all the compounds of Fr from which the hull is built are copies of like elements' compounds, so a missing competing phase is likelier than usual.", "The gap in r²SCAN is typically 20 to 30% too narrow, by our tests.", "With spin–orbit coupling a gap in r²SCAN is usually too narrow, so it needn't be nearer the real one than the gap without."], "caution": "Some of these results are doubtful; see the notes after them.", "values": {"electron_mass_mₑ": 0.64, "electron_density_of_states_mass_mₑ": 1.8, "effective_density_of_conduction_states_at_300_K_per_cm3": 6e+19, "conduction_bottom_at": "X", "distance_to_the_next_conduction_band_eV": 1.24, "hole_mass_mₑ": 2.8, "hole_density_of_states_mass_mₑ": 14, "effective_density_of_valence_states_at_300_K_per_cm3": 1.3e+21, "valence_top_at": "W", "distance_to_the_next_valence_band_eV": 0.0}, "structure": {"cell": {"a": 7.502}, "sites": [["Fr", "4a", 0, 0, 0], ["B", "4b", 0.5, 0.5, 0.5], ["H", "16e", 0.4056, 0.4056, 0.4056]], "relaxed_in": "r²SCAN", "starting_structure": "a guess, made by putting other elements into another crystal's structure, with its cell estimated from like compounds, by learned potentials and a fit to DFT's volumes"}, "ground_state": {"method": "r²SCAN", "program": "dft", "energy_above_hull_meV_per_atom": 0, "magnetic_order": "none"}, "notes_on_the_results": {"notes": ["HSE06 puts the conduction bottom at Γ, so the electrons' masses may differ from these."]}, "run_times": {"this_property": ["r²SCAN single point with band energies, 6 runs (6 atoms, 5×5×5 k-mesh): from 6 s (bands at 29 k-points) to 17 s (bands at 320 k-points) on 4 vCPUs (Intel Xeon), summing to 67 s.", "BoltzTraP2, band interpolation and Boltzmann transport (6 atoms, 4 bands, 434 irreducible k-points): 22 s on 4 vCPUs (AMD EPYC).", "Together these used 5.9 vCPU-minutes."]}}